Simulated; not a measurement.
{"property": "nucleation of a metal on a surface: a small cluster, flat against heaped", "metal": "Cu", "atoms": 5, "substrate": "monolayer WSe₂", "series": ["Cu clusters on monolayer WSe₂, by the number of atoms", "Clusters of 5 atoms on monolayer WSe₂, by the metal", "Clusters of 5 Cu atoms, by the substrate"], "slab": "It's one free-standing layer. Its cell has 48 atoms.", "method": "Plane-wave PAW DFT, with a dipole correction, a 2×2 k-mesh and 0.03 eV of Gaussian smearing, from which the energies are extrapolated to none. r²SCAN+rVV10 (cutoff 450 eV) chose the structures. PBEsol (420 eV) and rev-vdW-DF2 (420 eV) relaxed those again wherever they give a value, with no wider search. Each of these has its own lattice constant. In the DFT code each final energy had a search for lower electronic states with collinear spins, which doesn't try every magnetic order. There is no spin–orbit, zero-point or thermal term, and no vibrations were calculated. The free atom is in each method's lowest state, which needn't be the real atom's.", "search": "The learned potentials PET-MAD-S v1.6.0 and PET-OMat-S v1.0.0 (with D3) and a third one relaxed 470 random, grown and altered starts, and any that split or came within 4.3 Å of its periodic image was dropped. r²SCAN+rVV10 at 450 eV on a 1×1 k-mesh shifted off Γ began to relax 17 of their low structures, and went on with 7, of which 2 had the full settings. A potential also chose some of the relaxations' steps, but every structure here ends on DFT's own forces (at most 0.06 eV/Å, or 0.08 in the other relaxed methods).", "definitions": "A cluster is heaped if an atom sits on top of others, or stands over 1.2 Å above one and clearly further from the slab, so an upright one counts. Any other is called flat, and can be tilted, puckered or even three-dimensional. Either may be a saddle. One under which a bond of the slab has parted counts apart, as reacted. Reactions, alloying and defects weren't searched for. But for their difference, the energies are of the lower of flat and heaped, and a positive binding is a gain.", "known_errors": "This method missed our own marks against measurements. In r²SCAN+rVV10, dimers' binding on metals had a median error of 47% (0.09 eV; always guessing the measured median gives 34%), too strong in 6 of 14, with the right sign in 10 of 11 changes over 0.1 eV. Lone atoms' binding, nearly all on metals, had a median error of 26% (0.53 eV; always guessing the measured median gives 15%), too strong in 21 of 26, with the right sign in 48 of 62 changes over 0.1 eV. Whether the flat cluster of six is the lower gave the observed wetting in 50 of 59 pairs, and wrongly said 'wets' in 9 and 'does not wet' in 0, while guessing that metals alone are wetted gets 50. No nitride, silica or passivated face was among these. A search of twice the effort from another seed, on 25 random pairs of this sort, ended over 0.1 eV lower for 8 of 129 structures and as much higher for 1 (by at most 1.2 eV, or 11% of that one's binding against free atoms). It found 6 forms that the first hadn't, and missed 3. With a denser mesh (and a metal one layer thicker) or a wider sheet, the binding per atom of 12 clusters of four against free atoms moved by at most 0.09 eV (2%). Heaped less flat moved by at most 0.11 eV (10% of its mean size), but for one case whose new search missed the lowest heap, by 2.0 eV.", "note": "Its flat form's atoms differ in height by 0.8 Å, so that form isn't a level layer.", "energies_eV": {"heaped less flat, for the whole cluster (positive if flat is lower)": {"r²SCAN+rVV10": -0.05, "PBEsol": 0.0, "rev-vdW-DF2": -0.01}, "binding per atom, against lone adatoms": {"r²SCAN+rVV10": 1.06, "PBEsol": 1.0, "rev-vdW-DF2": 1.06}, "binding of the last atom, against a lone adatom": {"r²SCAN+rVV10": 1.62, "PBEsol": 1.53, "rev-vdW-DF2": 1.5}, "energy per atom over the bulk metal": {"r²SCAN+rVV10": 1.76, "PBEsol": 1.7, "rev-vdW-DF2": 1.53}, "binding per atom, against free atoms": {"r²SCAN+rVV10": 2.38, "PBEsol": 2.38, "rev-vdW-DF2": 2.07}, "binding against two clusters, of 3 and 2 atoms": {"r²SCAN+rVV10": 2.05, "PBEsol": 1.83, "rev-vdW-DF2": 1.75}}, "agreement_on_the_sign": {"heaped less flat, for the whole cluster (positive if flat is lower)": "too close to tell, as a value is within 0.05 eV of zero", "binding per atom, against lone adatoms": "all 3 methods agree"}, "structures_in_r²SCAN+rVV10": {"surface_cell_ang": [[13.2, 0.0], [6.6, 11.43]], "flat": {"shape": "three-dimensional", "raised_atoms": 0, "distances_between_neighbours_ang": [2.34, 2.34, 2.34, 2.34, 2.35, 2.35, 2.4], "each_atom's_nearest_in_the_slab_ang": ["Se 2.97", "Se 2.38", "Se 2.38", "Se 2.41", "Se 2.41"], "heights_over_the_clean_slab's_highest_atom_but_H_ang": [2.96, 2.24, 2.24, 2.13, 2.13], "largest_move_of_a_slab_atom_but_H_ang": 0.02, "bader_charge_e": 0.33, "atoms'_Hirshfeld_moments_muB": [-0.2, -0.1, -0.1, -0.1, -0.1], "moment_of_the_cell_muB": -1.0, "highest_filled_and_lowest_empty_level_on_the_mesh_from_the_vacuum_eV": [-4.35, -4.08], "binding_within_the_cluster_lifted_off_and_frozen_eV": 9.15, "binding_of_that_frozen_cluster_to_the_slab_eV": 2.68, "distance_to_its_periodic_image_ang": 8.8, "atoms_from_its_middle_ang": ["Cu 0.00 0.65 0.62", "Cu 1.20 -1.23 -0.10", "Cu -1.20 -1.23 -0.10", "Cu 2.18 0.90 -0.21", "Cu -2.17 0.91 -0.21"], "nearest_slab_atoms_ang": ["Se 1.65 -1.90 -2.34", "Se -1.66 -1.90 -2.34", "Se 3.29 0.97 -2.34", "Se -3.29 0.97 -2.34", "Se 0.00 0.98 -2.33"]}, "heaped": {"shape": "three-dimensional", "raised_atoms": 1, "distances_between_neighbours_ang": [2.3, 2.3, 2.34, 2.36, 2.36, 2.42, 2.44, 2.44, 2.49], "each_atom's_nearest_in_the_slab_ang": ["Se 2.29", "Se 4.48", "Se 2.29", "Se 3.55", "Se 2.38"], "heights_over_the_clean_slab's_highest_atom_but_H_ang": [2.24, 4.08, 2.24, 3.31, 2.29], "largest_move_of_a_slab_atom_but_H_ang": 0.02, "bader_charge_e": 0.24, "atoms'_Hirshfeld_moments_muB": [0.2, 0.1, 0.2, 0.1, 0.1], "moment_of_the_cell_muB": 1.0, "highest_filled_and_lowest_empty_level_on_the_mesh_from_the_vacuum_eV": [-3.95, -3.66], "binding_within_the_cluster_lifted_off_and_frozen_eV": 9.18, "binding_of_that_frozen_cluster_to_the_slab_eV": 2.69, "distance_to_its_periodic_image_ang": 10.1, "atoms_from_its_middle_ang": ["Cu 0.45 1.18 -0.59", "Cu 0.35 -0.20 1.25", "Cu -0.80 -0.98 -0.59", "Cu -1.64 0.95 0.48", "Cu 1.64 -0.95 -0.54"], "nearest_slab_atoms_ang": ["Se 0.55 1.60 -2.85", "Se -1.11 -1.28 -2.85", "Se 2.21 -1.28 -2.83"]}}, "lone_adatom": {"binding_against_the_free_atom_eV": {"r²SCAN+rVV10": 1.32, "PBEsol": 1.38, "rev-vdW-DF2": 1.01}, "in_r²SCAN+rVV10": {"each_atom's_nearest_in_the_slab_ang": ["Se 2.36, Se 2.36, Se 2.36"], "heights_over_the_clean_slab's_highest_atom_but_H_ang": [1.33], "largest_move_of_a_slab_atom_but_H_ang": 0.09, "bader_charge_e": 0.23, "atoms'_Hirshfeld_moments_muB": [0.4], "moment_of_the_cell_muB": 1.0, "highest_filled_and_lowest_empty_level_on_the_mesh_from_the_vacuum_eV": [-4.15, -3.65]}}, "free_atom's_unpaired_electrons": {"r²SCAN+rVV10": 1.0, "PBEsol": 1.0, "rev-vdW-DF2": 1.0, "HSE06+D3(BJ)": 1.0}, "bulk_metal_cohesive_energy_eV": {"r²SCAN+rVV10": 4.14, "PBEsol": 4.08, "rev-vdW-DF2": 3.6}, "clean_slab_in_r²SCAN+rVV10": {"band_edges_from_the_vacuum_on_a_3x3_mesh_through_Gamma_eV": [-5.35, -3.64]}, "other_runs": "Those of the lone adatom, the clean slab and the other references are in this pair's record of two atoms, and each smaller cluster's in its own.", "run_times": ["relaxations with a learned potential, and not DFT, 5 runs (53 atoms): 1 to 11 s each on one shared H100.", "search for a cluster's structures on the learned potential PET-MAD-S v1.6.0 (53 atoms): 136 s on 8 vCPUs (Intel Xeon).", "search for a cluster's structures on the learned potential PET-OMat-S v1.0.0 (53 atoms): 218 s on 8 vCPUs (AMD EPYC).", "r²SCAN+rVV10 points of a first look at a cluster, in the DFT code, 6 runs (53 atoms): 82 to 122 s each on 8 vCPUs (AMD EPYC).", "r²SCAN+rVV10 points of a first look at a cluster (first steps chosen on PET-MAD-S v1.6.0, corrected to them), in the DFT code, 7 runs (53 atoms): 81 to 130 s each on 8 vCPUs (AMD EPYC).", "r²SCAN+rVV10 points of a first look at a cluster (first steps chosen on PET-OMat-S v1.0.0, corrected to them), in the DFT code, 4 runs (53 atoms): 90 to 170 s each on 8 vCPUs (AMD EPYC, Intel Xeon).", "r²SCAN+rVV10 points that relax a cluster (first steps chosen on PET-MAD-S v1.6.0, corrected to them), in the DFT code, 4 runs (53 atoms): 76 to 199 s each on 8 vCPUs (AMD EPYC).", "r²SCAN+rVV10 points that relax a cluster, in the DFT code, 2 runs (53 atoms): 112 to 120 s each on 8 vCPUs (AMD EPYC).", "r²SCAN+rVV10 points that relax a cluster, with the search for lower states (first steps chosen on PET-MAD-S v1.6.0, corrected to them), in the DFT code (53 atoms): 231 s on 16 vCPUs (AMD EPYC).", "r²SCAN+rVV10 points that relax a cluster, with the search for lower states (first steps chosen on PET-OMat-S v1.0.0, corrected to them), in the DFT code (53 atoms): 393 s on 16 vCPUs (AMD EPYC).", "PBEsol points that relax a cluster, with the search for lower states (first steps chosen on PET-MAD-S v1.6.0, corrected to them), in the DFT code (53 atoms): 193 s on 16 vCPUs (AMD EPYC).", "rev-vdW-DF2 points that relax a cluster, with the search for lower states (first steps chosen on PET-MAD-S v1.6.0, corrected to them), in the DFT code (53 atoms): 175 s on 16 vCPUs (AMD EPYC).", "r²SCAN+rVV10 single points of a cluster lifted off its slab, with the search for lower states, in the DFT code, 2 runs (5 atoms): 39 to 60 s each on 8 vCPUs (AMD EPYC).", "PBEsol points that relax a cluster, with the search for lower states (first steps chosen on PET-OMat-S v1.0.0, corrected to them), in the DFT code (53 atoms): 161 s on 16 vCPUs (AMD EPYC).", "rev-vdW-DF2 points that relax a cluster, with the search for lower states (first steps chosen on PET-OMat-S v1.0.0, corrected to them), in the DFT code (53 atoms): 269 s on 16 vCPUs (AMD EPYC)."]}